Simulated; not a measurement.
{"film": "amorphous In–Ga–Zn oxide (In:Ga:Zn = 1:1:4)", "defect": "an oxygen vacancy", "series": "Oxygen vacancies in amorphous In–Ga–Zn oxide (In:Ga:Zn = 1:1:4), from site to site", "method": "Plane-wave PAW DFT in our DFT code, at the one k-point (¼, ¼, ¼) and at the film's own fixed lattice. r²SCAN found the structures, with the middle of a smooth cutoff at 330 eV in the searches and then at 540 eV. HSE06, DD-PBE0 and HISS are single points at those structures, at 510 eV. DD-PBE0 has 1/ε∞ = 0.272 of exact exchange, by the film's calculated ε∞, and HISS is a double range-separated hybrid. An even number of electrons was relaxed without spin, and then tested for a lower magnetic state in r²SCAN, but in the hybrids only at saddles with a narrow gap. \"HSE06, relaxed\" is no single point, but has each structure converged again in HSE06. At each charge DFT relaxed starting structures about the site, and for a full shell that stayed there a learned potential proposed more. The lowest form at the site was taken, which needn't be the lowest in the cell. Where hops were searched, it then settled, step by step, into any lower minimum that it reaches with its electrons kept, either over less than 0.2 eV or, if that minimum is no hop away, by a way no higher than its lowest hop. Values are for the settled form unless they say otherwise. A vacancy lies at that O site of the perfect film which is left over when all O are matched to those by the least movement, so it can move while trapped electrons stay on some of the same metals. An ionised one often settles at another site, and its main level then includes that move. Annealing, which wasn't done, would let an ionised one find lower sites and the glass close up further about it, and so raise its levels. A hop moves an O or H by over 1.5 Å to another site, or changes what an H is bonded to. It keeps any trapped electrons at every minimum and saddle on its way, and in r²SCAN has a barrier back of at least 0.15 eV. Its barrier is r²SCAN's highest saddle over the start, with no zero-point energy or correction for images. Where it has several, those within 0.1 eV of that one were tested too, and some lower ones, as where its prefactor is large. Its rate adds the waiting time over any of them that lengthens the wait by a quarter or more in some method. An untested one may still be the slowest. A rate is along that one way, and counts no time in any minimum but the start. A hop's end may fall further. A single hop may be undone, so these aren't the activation energies of diffusion. Climbing-image nudged elastic bands (NEBs) ran towards the likeliest neighbouring minima. A saddle was sought at each hump, and any that converged was relaxed down both sides, until saddles, or NEBs with no hump, joined the two ends, or a few rounds had run. The lowest hops found are given, with each sort of end in turn. Rates are from harmonic transition-state theory with quantum modes and no thermal expansion, times Skodje and Truhlar's tunnelling factor for a parabolic barrier. A prefactor is one saddle's rate divided by exp(−barrier/kT), so it includes the zero-point energy, which the barrier leaves out. Every method's rate has r²SCAN's prefactor, in which any other mode within 15 cm⁻¹ of zero counts as 15. The modes are the whole cell's, at the lower cutoff. Structures and charges are r²SCAN's. In, Ga and Zn count as bonded to O within 2.65, 2.35 and 2.5 Å, and to H within 2.45, 2.2 and 2.25. A bond to O is broken or made if it passes that by 0.15 Å on both sides. Coordinates are in Å from the O, the vacant site, the H or the middle of two H.", "film's_making": "The film is modelled by 6 cubic, periodic and stoichiometric cells of 156 atoms, with no surface and no hydrogen of their own. A learned potential cooled each from a melt, at 10 K/ps from 1,900 to 700 K, at no pressure. 2 more of this film's cells were dropped for beginning to crystallise. r²SCAN relaxed the cells to zero pressure, though a cube keeps a shear stress of about 1 GPa, and aged them: it put a vacancy (neutral, and +2) or a proton at each O, or a hydride beside each metal atom, relaxed, undid that and relaxed again, and kept any form that was over 0.04 eV lower with no O–O or metal–metal bond. A wider search can still find lower ones. A sputtered or ALD film isn't made so, and its structure may differ.", "known_errors": "At 34 sites r²SCAN's search was repeated with twice the effort and another seed. Of their 50 lowest barriers, 37 stayed within 0.05 eV. The rest moved by a median of 24%, and three several-fold, mostly as the defect began in another form. At the full cutoff and with opposite finite differences, 12 hops' r²SCAN prefactors moved by 0.08 of a decade (root mean square; 20%), but the harmonic approximation itself wasn't tested. Converged again in cells eight times as large, in r²SCAN at the lower cutoff, 61 barriers moved by 0.10 eV (root mean square; 12% of their mean), and most where the defect rearranges the film widely. Nine more had saddles whose filled level lay over r²SCAN's conduction edge or within 0.3 eV of it, and at least four of those ionised. Even with their electrons kept at the defect, the nine fell by 25% on average (17% in HSE06 at those structures), and two by over 75%. At the same structures, 31 r²SCAN barriers differed in VASP by 0.05 eV (root mean square; 6%). Against the RPA at the same structures, 36 barriers of defects with H were on average 12% lower in r²SCAN, and 7 to 8% in HSE06 and DD-PBE0, while HISS's scattered by 12%. For 24 of bare vacancies, the root mean square difference was 5% in HSE06 and DD-PBE0, 10% in r²SCAN and 14% in HISS. ", "lab_check": "We found no measured barrier or rate that is known to be this defect's, so these values are unchecked. Models of films' anneals and transistors' drift that were built on like calculations have missed their tests against measurements.", "cell": {"atoms": "In12 Ga12 Zn48 O84", "side_Å": 12.55, "film's_density_g/cm³": 5.7}, "site": "cell 5, site 79 (Zn3), an O that was chosen at random, apart from its cell's others", "charges": [{"charge": "+2", "start": {"vacant_O_site_in_the_perfect_film,_which_isn't_the_chosen_one": {"its_metals_(and_how_many_O_each_has)": "Ga at 1.85 Å (4 O), Zn at 2.01 Å (5 O), Zn at 2.02 Å (4 O), Zn at 2.19 Å (5 O)", "Bader_charge_e": -1.31, "electron's_potential_energy_over_the_mean_at_O_eV": 0.07}}, "search": "22 relaxations at neighbouring places, 44 NEBs and 45 saddles", "hops": [{"hop": "the vacancy moves", "saddles_on_the_way": 4, "film's_change": {"furthest_move": "O by 1.89 Å", "move_over_0.5_Å": "5 O, 3 Zn and 1 In", "bonds_broken": "2 In–O and 4 Zn–O", "bonds_made": "2 In–O and 7 Zn–O"}, "saddle": {"its_unstable_mode_moves_most": "O", "moving_O's_metals": "Ga at 1.87 Å (4 O), In at 2.25 Å (6 O), In at 2.65 Å (6 O)", "atoms_within_3.5_Å_of_the_moving_O_xyz": "O 0.00 0.00 0.00; Ga 0.88 1.10 1.22; In 0.60 -1.47 -1.60; In -2.12 0.55 1.48; Zn -0.25 -2.38 1.20; O -0.86 -2.61 -0.60; O -0.56 1.63 2.26; In -1.39 1.08 -2.30; O -1.41 -1.33 2.21; O 1.69 2.52 0.41; O 2.02 -0.15 -2.42; O -0.66 -0.64 -3.15; Zn -2.70 -2.00 -0.59; O 2.37 -2.40 -0.67; O -3.46 -0.33 0.16", "imaginary_wavenumber_cm⁻¹": 103}, "end": {"metals_about_the_emptied_site": "In2Ga"}, "end_over_the_start_eV": {"r²SCAN": -0.41, "HSE06": -0.44, "DD-PBE0": -0.46, "HISS": -0.51, "HSE06, relaxed": -0.45}, "barrier_eV": {"r²SCAN": 0.47, "HSE06": 0.53, "DD-PBE0": 0.53, "HISS": 0.57, "HSE06, relaxed": 0.53}, "barrier's_range_across_methods": {"eV": 0.09, "percent_of_their_mean": 17}, "repeats": [{"method": "Exact exchange with RPA correlation in our DFT code, on r²SCAN's orbitals, with a screening cutoff of 200 eV and at the same k-point and structures. The program warns of so coarse a mesh, but in one InGaZnO₄ cell a 2×2×2 one moved a level and two barriers by under 0.01 eV (about 1% of a barrier).", "barrier_eV": 0.5}], "zero-point_change_eV": -0.02, "rates": {"100 °C": {"prefactor_THz": 33.0, "log10_of_the_rate_per_second": {"r²SCAN": 7.1, "HSE06": 6.4, "DD-PBE0": 6.3, "HISS": 5.9, "HSE06, relaxed": 6.4}, "range_in_decades": 1.2}, "250 °C": {"prefactor_THz": 32.0, "log10_of_the_rate_per_second": {"r²SCAN": 8.9, "HSE06": 8.4, "DD-PBE0": 8.4, "HISS": 8.1, "HSE06, relaxed": 8.4}, "range_in_decades": 0.9}, "400 °C": {"prefactor_THz": 32.0, "log10_of_the_rate_per_second": {"r²SCAN": 10.0, "HSE06": 9.5, "DD-PBE0": 9.5, "HISS": 9.3, "HSE06, relaxed": 9.5}, "range_in_decades": 0.7}}}, {"hop": "the vacancy moves", "saddles_on_the_way": 2, "film's_change": {"furthest_move": "O by 1.56 Å", "move_over_0.5_Å": "4 O and 3 Zn", "bonds_broken": "4 Zn–O", "bonds_made": "1 In–O and 4 Zn–O"}, "saddle": {"its_unstable_mode_moves_most": "O", "moving_O's_metals": "Ga at 1.83 Å (4 O), Zn at 1.91 Å (4 O), Zn at 2.01 Å (4 O)", "atoms_within_3.5_Å_of_the_moving_O_xyz": "O 0.00 0.00 0.00; Ga -1.22 1.19 -0.67; Zn 0.68 -1.13 1.39; Zn 1.17 -0.58 -1.52; O 1.80 -1.97 -0.06; O -0.31 2.66 -1.24; O -2.41 1.65 0.68; O 2.03 1.00 -2.22; Zn -2.07 -2.34 -0.50; O -2.54 0.50 -1.83; O 0.28 -2.26 -2.23; Zn 1.66 2.73 -1.40; O -3.22 -1.25 0.49; Ga 0.80 -3.31 -0.78; Zn 1.73 2.25 2.05", "imaginary_wavenumber_cm⁻¹": 46}, "end": {"metals_about_the_emptied_site": "Zn3"}, "end_over_the_start_eV": {"r²SCAN": 0.34, "HSE06": 0.35, "DD-PBE0": 0.34, "HISS": 0.28, "HSE06, relaxed": 0.35}, "barrier_eV": {"r²SCAN": 0.49, "HSE06": 0.51, "DD-PBE0": 0.5, "HISS": 0.45, "HSE06, relaxed": 0.51}, "barrier's_range_across_methods": {"eV": 0.06, "percent_of_their_mean": 13}, "zero-point_change_eV": 0.02, "rates": {"100 °C": {"prefactor_THz": 8.8, "log10_of_the_rate_per_second": {"r²SCAN": 6.3, "HSE06": 6.1, "DD-PBE0": 6.2, "HISS": 6.9, "HSE06, relaxed": 6.0}, "range_in_decades": 0.9}, "250 °C": {"prefactor_THz": 11.0, "log10_of_the_rate_per_second": {"r²SCAN": 8.3, "HSE06": 8.1, "DD-PBE0": 8.2, "HISS": 8.7, "HSE06, relaxed": 8.1}, "range_in_decades": 0.6}, "400 °C": {"prefactor_THz": 12.0, "log10_of_the_rate_per_second": {"r²SCAN": 9.4, "HSE06": 9.2, "DD-PBE0": 9.3, "HISS": 9.7, "HSE06, relaxed": 9.2}, "range_in_decades": 0.5}}}, {"hop": "the vacancy moves", "saddles_on_the_way": 3, "at_the_highest": "a rearrangement on the way", "film's_change": {"furthest_move": "O by 1.70 Å", "move_over_0.5_Å": "5 O, 1 Ga and 2 Zn", "bonds_broken": "1 In–O, 2 Ga–O and 4 Zn–O", "bonds_made": "1 In–O, 2 Ga–O and 4 Zn–O"}, "saddle": {"its_unstable_mode_moves_most": "Ga", "moving_O's_metals": "Zn at 2.08 Å (4 O), Zn at 2.11 Å (4 O), Ga at 2.13 Å (5 O), In at 2.21 Å (6 O)", "atoms_within_3.5_Å_of_the_moving_O_xyz": "O 0.00 0.00 0.00; Zn 1.90 0.81 0.25; Zn -1.62 -1.11 0.78; Ga -0.58 1.98 0.50; In -0.94 -0.19 -1.99; Ga 1.13 -2.10 0.72; O -2.06 1.57 -0.79; O 2.23 -0.81 1.31; O 0.99 1.77 1.89; O -2.38 -1.39 -0.99; O -0.48 -2.64 1.37; O 0.64 0.71 -2.99; Zn 1.19 0.16 2.91; O -2.94 -0.18 1.72; O 2.49 2.17 -0.90; O 0.14 3.45 -0.37", "imaginary_wavenumber_cm⁻¹": 111}, "end": {"metals_about_the_emptied_site": "InGaZn2"}, "end_over_the_start_eV": {"r²SCAN": 0.19, "HSE06": 0.26, "DD-PBE0": 0.28, "HISS": 0.39, "HSE06, relaxed": 0.26}, "barrier_eV": {"r²SCAN": 0.51, "HSE06": 0.57, "DD-PBE0": 0.58, "HISS": 0.67, "HSE06, relaxed": 0.57}, "barrier's_range_across_methods": {"eV": 0.16, "percent_of_their_mean": 28}, "zero-point_change_eV": -0.03, "other_saddles_that_slow_it": [{"over_r²SCAN's_highest_eV": {"r²SCAN": -0.01, "HSE06": 0.07, "DD-PBE0": 0.09, "HISS": 0.19}, "imaginary_wavenumber_cm⁻¹": 120, "zero-point_change_eV": -0.08, "prefactor_THz": {"100 °C": 670.0, "250 °C": 480.0, "400 °C": 410.0}}], "rates": {"100 °C": {"prefactor_THz": 6.4, "log10_of_the_rate_per_second": {"r²SCAN": 5.9, "HSE06": 5.1, "DD-PBE0": 4.9, "HISS": 3.1, "HSE06, relaxed": 5.1}, "range_in_decades": 2.8}, "250 °C": {"prefactor_THz": 5.6, "log10_of_the_rate_per_second": {"r²SCAN": 7.8, "HSE06": 7.3, "DD-PBE0": 7.1, "HISS": 6.0, "HSE06, relaxed": 7.3}, "range_in_decades": 1.8}, "400 °C": {"prefactor_THz": 5.3, "log10_of_the_rate_per_second": {"r²SCAN": 8.9, "HSE06": 8.5, "DD-PBE0": 8.4, "HISS": 7.6, "HSE06, relaxed": 8.5}, "range_in_decades": 1.3}}, "notes": ["Its rates count the other saddle given too, while the barrier and the prefactor beside them are those of r²SCAN's highest alone. A height over it is from single points at both saddles, as the search left them, with spin tested only at a narrow gap. Relaxed HSE06 takes HSE06's."]}]}, {"charge": "0", "start": {"vacant_O_site_in_the_perfect_film": {"its_metals_(and_how_many_O_each_has)": "Zn at 1.90 Å (5 O), Zn at 1.90 Å (4 O), Zn at 1.94 Å (4 O)", "Bader_charge_e": -1.27, "electron's_potential_energy_over_the_mean_at_O_eV": 0.69}, "trapped_electrons": {"of_the_highest_filled_level": "Zn with 3 O has 21% (and gains 0.50 e), Zn with 4 O has 19% (and gains 0.49 e), Zn with 3 O has 7% (and gains 0.15 e)", "closest_of_those_metals": "Zn–Zn at 2.58 Å, against 3.18 in the perfect film"}}, "search": "14 relaxations at neighbouring places, 12 NEBs and 14 saddles", "ionising": "It can give electrons to the conduction band. That way is lower than any hop that was found at this charge, so in r²SCAN it would probably ionise first.", "hops": [{"hop": "the vacancy moves", "saddles_on_the_way": 2, "at_the_highest": "a rearrangement on the way", "film's_change": {"furthest_move": "O by 2.72 Å", "move_over_0.5_Å": "2 O and 1 Zn", "bonds_broken": "1 Ga–O and 3 Zn–O", "bonds_made": "1 In–O and 1 Zn–O"}, "saddle": {"its_unstable_mode_moves_most": "O", "moving_O's_metals": "Zn at 1.90 Å (4 O), Zn at 1.92 Å (4 O), Zn at 1.94 Å (4 O)", "atoms_within_3.5_Å_of_the_moving_O_xyz": "O 0.00 0.00 0.00; Zn -1.43 -0.68 1.05; Zn 1.18 -1.35 0.67; Zn -0.93 0.00 -1.70; O -2.67 0.04 -0.48; O 0.47 -0.95 2.56; O -0.20 1.63 -2.49; Ga -1.22 -2.74 -0.75; O 3.02 -0.71 0.46; Zn -0.33 2.65 1.84; O 1.35 1.86 2.28; O -1.64 -1.78 -2.40", "imaginary_wavenumber_cm⁻¹": 77}, "end": {"trapped_electrons": {"in_a_bond_whose_level_is_mixed_with_r²SCAN's_highest_valence_state,_or_lies_under_it": "Ga with 3 O (and gains 0.64 e), Zn with 3 O (and gains 0.42 e)", "closest_of_those_metals": "Ga–Zn at 2.68 Å, against 3.28 in the perfect film"}, "metals_about_the_emptied_site": "GaZn3"}, "end_over_the_start_eV": {"r²SCAN": 1.42, "HSE06": 1.48, "DD-PBE0": 1.48, "HISS": 1.48, "HSE06, relaxed": 1.47}, "barrier_eV": {"r²SCAN": 2.35, "HSE06": 2.61, "DD-PBE0": 2.71, "HISS": 2.93, "HSE06, relaxed": 2.62}, "barrier's_range_across_methods": {"eV": 0.58, "percent_of_their_mean": 22}, "zero-point_change_eV": -0.02, "rates": {"100 °C": {"prefactor_THz": 23.0, "log10_of_the_rate_per_second": {"DD-PBE0": -23.2}}, "250 °C": {"prefactor_THz": 22.0, "log10_of_the_rate_per_second": {"DD-PBE0": -12.7}}, "400 °C": {"prefactor_THz": 22.0, "log10_of_the_rate_per_second": {"DD-PBE0": -6.9}}}, "notes": ["At the saddle, in r²SCAN, HSE06, HISS and relaxed HSE06, the highest filled level lies over the conduction edge or within 0.3 eV of it, so in a larger cell the band may take its electrons.", "At the saddle, in r²SCAN, HSE06, DD-PBE0 and relaxed HSE06, two electrons are unpaired, though the structure was found without spin.", "At the saddle, the program warns of gap_may_close in HSE06 and relaxed HSE06."]}]}], "note_on_the_runs": "A run of rough relaxations has up to four, with the time of all and the steps of the longest.", "run_times": ["rough r²SCAN relaxations of a search, in our DFT code, 11 runs (155 atoms): 174 to 429 s each on 8 vCPUs (AMD EPYC, Intel Xeon).", "rough r²SCAN bands, with their saddles and descents, in our DFT code, 56 runs (155 atoms): 108 to 1,275 s each on 8 vCPUs (AMD EPYC, Intel Xeon).", "r²SCAN saddle search and single point, in our DFT code, 4 runs (155 atoms): 248 to 627 s each on 8 vCPUs (AMD EPYC).", "single points in HSE06, DD-PBE0, HISS, with the search for lower states, in our DFT code, 6 runs (155 atoms): 41 to 78 s each on one H200.", "HSE06 saddle search and single point, in our DFT code, 3 runs (155 atoms): 28 to 34 s each on one H200.", "r²SCAN relaxation and single point, in our DFT code, 5 runs (155 atoms): 161 to 320 s each on 8 vCPUs (AMD EPYC).", "HSE06 relaxation and single point, in our DFT code, 3 runs (155 atoms): 22 to 27 s each on one H200.", "the whole cell's rough r²SCAN force constants, by finite differences, in our DFT code, 4 runs (155 atoms): 154 to 180 s each on one H200.", "single point with r²SCAN, then the RPA, in our DFT code, 2 runs (155 atoms): 72 to 80 s each on one H200.", "single points in HSE06, DD-PBE0, HISS, with the search for lower states, in our DFT code, 2 runs (155 atoms): 53 to 166 s each on one H100.", "HSE06 saddle search and single point, in our DFT code (155 atoms): 89 s on one H100.", "HSE06 relaxation and single point, in our DFT code (155 atoms): 28 s on one H100.", "the whole cell's rough r²SCAN force constants, by finite differences, in our DFT code, 5 runs (155 atoms): 153 to 175 s each on one H100.", "single points in r²SCAN, HSE06, DD-PBE0, HISS, with the search for lower states, in our DFT code, 5 runs (155 atoms): 39 to 61 s each on one H100."]}